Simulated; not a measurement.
{"series": "Thermal ALD from RuO4 and AlH(CH3)2", "what_changes": "the film or its face", "about": "These values are gathered from the members' own records, and the series may have further members that aren't given here. A pair of members is compared in the methods that have both. The methods disagree on it if two put it in opposite orders, each by more than any stated margin, and it's otherwise too close to tell if one is within that margin. Signs are counted likewise. A percentage is null where the mean size is within the margin. Agreement between methods doesn't show that they're right.", "quantities": [{"quantity": "the width of the film's window of self-limited growth up to 400 °C, in K (25 for each temperature in it)", "methods_and_checks": ["Our own mean-field simulations of thermal ALD on one face of the film, every 25 °C from 50 to 650 °C, with rate constants from plane-wave DFT: rev-vdW-DF2's structures and vibrations, and each functional's single points. Doses are 10 Pa of the precursor for 2 s and 100 Pa of each co-reactant for 10 s. optB88-vdW is close kin to rev-vdW-DF2, and RPBE has no dispersion, which can give a molecule a false barrier to landing. The model has only the film's own surface and buries free carbon only where a quantity says so, so it can miss the decomposition that ends a real window. It assumes that by-products never return, so that an uphill cycle can run, that a dose of Si or B limits itself, and that just one layer of a compound film can react in a cycle, and mixes freely. It also assumes that H and a co-reactant's own species don't crowd the precursor's, though in DFT's layers they do. Many windows rest on that, so a note gives rev-vdW-DF2's value with shared crowding where it differs. Each cycle has its own list of steps, whose choice can change a carbon-bearing precursor's growth hundreds of times, and decide whether there is any. A full layer can jam, since a step's products need their whole size in it, which can give a false lack of growth. Growth can be very sensitive to those sizes: making one residue 7% smaller cut one cycle's a hundredfold, and giving fragments that differ only in H their own sizes, in place of one, moved some onsets by over 200 K, in several functionals alike. Growth counts as the film's where it's near its composition, the precursor doesn't go on depositing with its residues, and no one foreign solid stays favoured, with over one atom a nm² of its foreign elements on the face, through all the doses (in unlimited growth, the precursor's) of the last cycle, or of most of the last ones where they swing. One usually is after some dose, so a real film may be impure. Growth doesn't count as self-limited where a longer dose of the precursor, or of a co-reactant with Al or Zn, was found to raise the deposit steeply, to several layers. All four functionals put every checked deposition from a halide, a carbonyl or RuO4 too far uphill, by about half of its enthalpy's mean size, so a lack of growth, or etching, may be false even where they agree. This model missed our pass mark against published processes (70% of each outcome right, and temperatures within 50 K, better than guessing their median and 75% in order). So did an earlier version, whose cases guided its changes. It ran at its own doses, on flat faces, and is fitted to no case, but wasn't built blind to any. Growth counted, self-limited or not, at any temperature that the paper tried, unless one foreign solid stayed favoured. The figures are rev-vdW-DF2's. Its new cases are too few for a pass. Of 6 processes that grew the metal, it grew it in 3, but all of those are just old cases with one more dose. In 6 that grew an oxide or a nitride, it grew no metal, but nothing else either. For 7 precursors, its temperatures of decomposition were a mean 219 K from the published ones (42% of the absolute temperature; +162 K with its sign), or 120 K (23%; +40 K) if their carbon can become graphite, against 85 K for guessing their median. Many of the published ones are only upper bounds, and one is disputed. On the old cases, which are no test of the changes, it grew the metal in 19 of the 24 that did (RPBE in 4, and rev-vdW-DF2 in 2 if every adsorbate crowds every other), and wrongly in 3 of the 11 that didn't. It was off by 78 K (16%; +58 K) in 18 lowest reported temperatures of growth, against 47 K for guessing, and by 267 K (50%; +255 K) in 8 of decomposition, or 126 K (24%; +37 K) with graphite, against 86 K. Temperatures outside 50 to 650 °C count as those ends, and without graphite 9 of the 15 precursors didn't decompose below 650 °C. Most of the processes that grew the metal burn the ligands of Ru, Rh or Ir, and none confirms the model's growth from a chloride, or of a silicide or an aluminide. The model also missed our pass mark on published processes for Co, Cu, Ni, Pt, W and four nitrides, with no silicide or aluminide among them. They were listed beforehand, but the model was then changed after runs on closely related cycles, and a few weren't calculated. In rev-vdW-DF2 it grew the metal in 13 of 15 that did (7 if every adsorbate crowds every other, and 4 in RPBE), though two of those were only a Cu precursor's own decomposition. The count stayed at 13 until more of nitrogen's steps were added, which made it 14, but that came after these results had been seen, so the gain is no test. It grew the metal in just 2 of 12 more that had been set aside as poorer tests. It grew a conducting nitride in 2 of 10 that did, and only from 450 °C. Of 28 that gave an oxide, another nitride or nothing, it wrongly grew the conductor in 11 (4 with that crowding), and nothing in 14. With O₂ or O₃ as the only co-reactant, all 12 processes of Co, Cu, Ni and W really gave oxides, but it gave the metal in 7. It was off by a mean 122 K (23% of the absolute temperature; +89 K with its sign) in 11 lowest reported temperatures of growth, most of all on the nitrides, against 79 K for guessing their median. In 11 temperatures of decomposition, many only bounds and none on Cu or Ni, it was off by 264 K (51%; +264 K), or 135 K (26%; +84 K) with graphite, against 66 K. Those figures count as 650 °C the 2 that didn't grow below that, and the 7 that didn't decompose (1 with graphite)."], "members": [{"member": "RuAl(100)", "note": "Near or below the simulated amounts of O*, DFT's layers rebuild the face or react, so their saturation is unsure, and a real face may go on reacting.", "rev-vdW-DF2": 0.0, "r²SCAN+rVV10": 0.0, "optB88-vdW": 0.0, "RPBE": 0.0}, {"member": "RuAl(110)", "note": "RuO3 leaves as fast as its vapour pressure in the model allows at 425 to 475 °C in rev-vdW-DF2; 625 to 650 °C in r²SCAN+rVV10; 450 to 475 and 525 °C in optB88-vdW. That rate is an upper bound, and the pressure can be several powers of ten off, so any etching, onset or end of growth there is unsure. At 375 °C in rev-vdW-DF2; 325 °C in r²SCAN+rVV10, where no growth is given, Ru starts to deposit within 200 more cycles, though perhaps not as the pure film. A functional was run so long at one temperature at most, so growth may start late at others too. Near or below the simulated amounts of O*, DFT's layers rebuild the face or react, so their saturation is unsure, and a real face may go on reacting.", "rev-vdW-DF2": 0.0, "r²SCAN+rVV10": 0.0, "optB88-vdW": 0.0, "RPBE": 0.0}], "agreement": {"margin": 25.0, "all methods but RPBE": {"on_each_member's_sign": {"agree": 0, "disagree": 0, "too_close_to_tell": 2}, "on_each_pair's_order": {"agree": 0, "disagree": 0, "too_close_to_tell": 1}}, "all methods": {"on_each_member's_sign": {"agree": 0, "disagree": 0, "too_close_to_tell": 2}, "on_each_pair's_order": {"agree": 0, "disagree": 0, "too_close_to_tell": 1}}, "r²SCAN+rVV10 against rev-vdW-DF2": {"on_each_member's_sign": {"agree": 0, "disagree": 0, "too_close_to_tell": 2}, "on_each_pair's_order": {"agree": 0, "disagree": 0, "too_close_to_tell": 1}, "mean_difference": 0.0, "mean_absolute_difference_as_percent_of_the_mean_size": null, "mean_absolute_difference_in_changes_between_members_as_percent_of_their_mean_size": null}, "optB88-vdW against rev-vdW-DF2": {"on_each_member's_sign": {"agree": 0, "disagree": 0, "too_close_to_tell": 2}, "on_each_pair's_order": {"agree": 0, "disagree": 0, "too_close_to_tell": 1}, "mean_difference": 0.0, "mean_absolute_difference_as_percent_of_the_mean_size": null, "mean_absolute_difference_in_changes_between_members_as_percent_of_their_mean_size": null}, "RPBE against rev-vdW-DF2": {"on_each_member's_sign": {"agree": 0, "disagree": 0, "too_close_to_tell": 2}, "on_each_pair's_order": {"agree": 0, "disagree": 0, "too_close_to_tell": 1}, "mean_difference": 0.0, "mean_absolute_difference_as_percent_of_the_mean_size": null, "mean_absolute_difference_in_changes_between_members_as_percent_of_their_mean_size": null}}}]}